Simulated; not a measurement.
{"formula": "La6GeSb2S3", "space_group": "C2/m", "property": "orbital make-up of the electronic states", "method": {"name": "r²SCAN+rVV10, with Löwdin's projections of the states", "program": "our DFT code", "known_error": "In our tests on 61 crystals, our DFT code and VASP agreed within 0.05 eV on a centre and 1 point on a share nine times in ten, but another choice of orbitals often changes a share by 10 to 60% of itself, and typically moves a centre by 0.1 eV, or by 0.3 for an early metal's d and 0.7 for a metal's p."}, "notes": ["Our DFT code projects the states on free atoms' orbitals, made orthogonal by Löwdin's method, and our own script averages over energy, so counts and shares are approximate.", "A shell's centre is the mean energy of the middle 80% of its filled states, over all its element's atoms, and its marks are the means around their 10% and 90% points. Its count includes its share of the bonds, so a formally empty shell has one too.", "Energies are from the Fermi level, and states are counted down to −12 eV, or −17 for La 5d, Ge 4s, Ge 4p, Sb 5s, Sb 5p and S 3p. A shell may have gaps between its marks, so its centre is a mean and needn't be a level. Weight in a distant band can pull a mark far out, and the centre too.", "Densities of states are of both spins, and are converged to about 5%, except beside narrow peaks and in dips. Those at the Fermi level are averaged over about 0.1 eV, so beside a steep edge they take in its tail.", "The rest of the states lies in shells that aren't named, such as most elements' outer s, or in no orbital, as between the atoms. Most metals' empty p shells aren't projected on, so their neighbours' counts and shares take in part of that weight.", "The d shell of La is wide enough to take in part of the neighbours' states, so its weight in the filled states and at the Fermi level can be too high.", "The f shell of La is empty in the free atom, so its count is mixed in from other states, and its weight in the filled states and at the Fermi level depends much on the projection.", "These states are calculated without spin–orbit coupling, which would split Sb 5p."], "values": {"filled_shells": {"La 5d": {"electrons_per_atom": 2.0, "centre_eV": null, "lower_mark_eV": null, "upper_mark_eV": -0.6}, "La 4f": {"electrons_per_atom": 0.2, "centre_eV": -2.05, "lower_mark_eV": -4.7, "upper_mark_eV": -0.3}, "Ge 4s": {"electrons_per_atom": 1.3, "centre_eV": -7.53, "lower_mark_eV": -7.6, "upper_mark_eV": -7.0}, "Ge 4p": {"electrons_per_atom": 3.0, "centre_eV": -1.25, "lower_mark_eV": -2.0, "upper_mark_eV": -0.8}, "Sb 5s": {"electrons_per_atom": 1.4, "centre_eV": -9.05, "lower_mark_eV": -9.2, "upper_mark_eV": -8.7}, "Sb 5p": {"electrons_per_atom": 3.6, "centre_eV": -2.21, "lower_mark_eV": -3.0, "upper_mark_eV": -1.5}, "S 3p": {"electrons_per_atom": 4.6, "centre_eV": -4.3, "lower_mark_eV": -4.7, "upper_mark_eV": -3.5}}, "states_at_the_fermi_level_per_eV_per_atom": 0.37, "mean_states_per_eV_per_atom_in_ranges_from_the_fermi_level": {"−1.5 to 0 eV": 0.44, "−0.3 to 0 eV": 0.31, "0 to 0.3 eV": 0.4, "0 to 1.5 eV": 0.71}, "shares_at_the_fermi_level_percent": {"La 5d": 72, "La 4f": 12, "Sb 5p": 5, "Ge 4p": 3, "S 3p": 3, "the rest": 5}, "states_at_the_fermi_level_per_eV_per_atom_of_its_element": {"La 5d": 0.53, "La 4f": 0.085, "Ge 4s": 0.001, "Ge 4p": 0.15, "Sb 5s": 0.001, "Sb 5p": 0.1, "S 3p": 0.048}}, "structure": {"cell": {"a": 18.925, "b": 4.383, "c": 8.688, "beta": 102.15}, "sites": [["La", "4i", 0.1649, 0, 0.0699], ["La", "4i", 0.1611, 0, 0.5944], ["La", "4i", 0.5036, 0, 0.7557], ["Ge", "2a", 0, 0, 0], ["Sb", "4i", 0.3325, 0, 0.6651], ["S", "2c", 0, 0, 0.5], ["S", "4i", 0.3326, 0, 0.166]], "relaxed_in": "r²SCAN+rVV10", "starting_structure": "a guess, made by putting other elements into a known structure and scaling its cell"}, "ground_state": {"method": "r²SCAN+rVV10", "program": "our DFT code", "energy_above_hull_meV_per_atom": 52, "magnetic_order": "none"}, "notes_on_the_results": {"notes": ["Part of La 5d lies far down, among the s bands, which pull its lower mark down to −8.0 eV, and can pull its centre too, which comes out at −2.79 eV, so neither is given as a value.", "Within 1.5 eV of the Fermi level the density of states, per eV and atom and averaged over about 0.1 eV, is highest (1.36) at the upper end of that range. Within 1.5 eV of the Fermi level it is lowest (0.13) at −0.65 eV."]}, "run_times": {"this_property": ["Our DFT code, r²SCAN+rVV10 single point with density of states (12 atoms, 320 k-points, 2,048-point k-mesh for the density of states): 2.0 min on 16 vCPUs (AMD EPYC)."]}}